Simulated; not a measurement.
{"formula": "Ba11P10", "space_group": "Immm", "property": "orbital make-up of the electronic states", "method": {"name": "r²SCAN+rVV10, with Löwdin's projections of the states", "program": "our DFT code", "known_error": "In our tests on 61 crystals, our DFT code and VASP agreed within 0.05 eV on a centre and 1 point on a share nine times in ten, but another choice of orbitals often changes a share by 10 to 60% of itself, and typically moves a centre by 0.1 eV, or by 0.3 for an early metal's d and 0.7 for a metal's p."}, "notes": ["Our DFT code projects the states on free atoms' orbitals, made orthogonal by Löwdin's method, and our own script averages over energy, so counts and shares are approximate.", "A shell's centre is the mean energy of the middle 80% of its filled states, over all its element's atoms, and its marks are the means around their 10% and 90% points. Its count includes its share of the bonds, so a formally empty shell has one too.", "Energies are from the valence-band top, and states are counted down to −17 eV. A shell may have gaps between its marks, so its centre is a mean and needn't be a level. Weight in a distant band can pull a mark far out, and the centre too.", "The shares of the highest filled and the lowest empty state are means over any states that are degenerate with them. Those within 0.3 eV can differ, since a flatter band nearby can outweigh that state.", "The rest of the states lies in shells that aren't named, such as most elements' outer s, or in no orbital, as between the atoms. Most metals' empty p shells aren't projected on, so their neighbours' counts and shares take in part of that weight.", "The empty d shell of Ba is projected on for the shares, and not for the counts.", "The d shell of Ba is wide enough to take in part of the neighbours' states, so its weight in the filled states can be too high.", "These states are calculated without spin–orbit coupling, which would split Ba 5p."], "caution": "The crystal's structure or ground state is in some doubt; see the notes after the results.", "values": {"filled_shells": {"Ba 5p": {"electrons_per_atom": 6.0, "centre_eV": -13.26, "lower_mark_eV": -14.0, "upper_mark_eV": -12.4}, "P 3p": {"electrons_per_atom": 4.6, "centre_eV": -1.65, "lower_mark_eV": -4.9, "upper_mark_eV": -0.3}}, "shares_within_0.3_eV_of_the_valence_band_top_percent": {"P 3p": 71, "Ba 5d": 22, "the rest": 7}, "shares_within_0.3_eV_of_the_conduction_band_bottom_percent": {"P 3p": 49, "Ba 5d": 45, "the rest": 6}, "shares_of_the_highest_filled_state_percent": {"P 3p": 76, "Ba 5d": 17, "the rest": 7}, "shares_of_the_lowest_empty_state_percent": {"Ba 5d": 51, "P 3p": 44, "the rest": 6}}, "structure": {"cell": {"a": 11.598, "b": 12.148, "c": 18.392}, "sites": [["Ba", "4i", 0, 0, 0.3532], ["Ba", "8l", 0, 0.2526, 0.1849], ["Ba", "8l", 0, 0.315, 0.3888], ["Ba", "8m", 0.2537, 0, 0.1959], ["Ba", "8m", 0.3214, 0, 0.4019], ["Ba", "8n", 0.1742, 0.16, 0], ["P", "4e", 0.4024, 0, 0], ["P", "4g", 0, 0.3465, 0], ["P", "4i", 0, 0, 0.1112], ["P", "4j", 0.5, 0, 0.26], ["P", "8n", 0.4074, 0.3765, 0], ["P", "16o", 0.2169, 0.2166, 0.3036]], "relaxed_in": "r²SCAN+rVV10", "starting_structure": "a guess, made by putting other elements into another crystal's structure, and relaxing or resizing it with learned potentials"}, "ground_state": {"method": "r²SCAN+rVV10", "program": "our DFT code", "energy_above_hull_meV_per_atom": 16, "magnetic_order": "none"}, "notes_on_the_results": {"notes": ["The highest energy at which Ba 5p holds most of the states is −12.60 eV, and the next band begins 0.80 eV above that.", "The remaining notes are on the crystal's structure and ground state.", "Learned potentials relaxed some other structures of this formula and put them higher, and DFT didn't calculate them, so one may still be lower.", "At its size, the gap in r²SCAN+rVV10 is typically 20 to 40% too narrow, by our tests, and can be under half the real one."]}, "run_times": {"this_property": ["Our DFT code, r²SCAN+rVV10 single point with density of states, 2 runs (42 atoms, 4×4×4 k-mesh, 6×6×6 k-mesh for the density of states): 3.5 to 4.0 min each on 16 vCPUs (AMD EPYC).", "Of these, the runs added for the analysis of the shells (methods run: r²SCAN+rVV10) used 56 vCPU-minutes.", "Of these, the runs added for the analysis of the band edges (methods run: r²SCAN+rVV10) used 64 vCPU-minutes.", "A calculation may also rest on runs that weren't added for it."]}}